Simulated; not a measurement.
{"material": "Pna2₁ ZnGeN₂(010) on P-31m BaSb₂O₆(10-12)", "family": "junctions of semiconductors and insulators", "design": {"substrate": "BaSb2O6", "film": "ZnGeN2", "fit": 1}, "method": "One abrupt interface between two stoichiometric slabs in vacuum, at 0 K, with the film strained to the substrate. Indices are on the axes of each space group's standard setting. Each crystal was relaxed beforehand in r²SCAN+rVV10 in VASP. The learned potential PET-MAD ranked its faces and endings, and with D3 chose the arrangement, and but for magnetic metals and some other magnets set the film's thinning and inner displacements and each slab's far face, which DFT holds as they are. r²SCAN+rVV10 in our DFT code (PAW, 480 eV, dipole correction) relaxed up to 6 Å on each side of the interface, and the same atoms of each slab alone, for up to three pairs of endings. The values are those of the pair with the highest work of separation less the cost of its two cuts, which is the potential's less what the bare slabs gain in DFT. Band edges are those of the unstrained bulk crystals in HSE06, plus any spin–orbit shift from r²SCAN in VASP, lined up by the atoms' potentials in each slab's middle, and followed to the interface along any field there.", "check_against_measurements": {"summary": "The valence offsets were compared with published measurements on 103 pairs, whatever face was measured, and the conduction offsets on 40, many of them derived from measured gaps. They were 0.91 and 0.93 eV off (root mean square). Half of the valence offsets were within 0.38 eV, but 19 missed by over 1 eV, and the worst by 3.9 eV. Sorted afterwards, those with a face that is said to be made neutral by a partly filled plane, or with a warning of a field, did no better than predicting no change, and those with a gap of over 6 eV were about 1.2 eV off. The work and the dipole are unchecked. About a fifth of the library was added after this comparison: most of its magnets, ordered alloys and semimetals, every crystal of over 24 atoms, and those with Pr, Nd or a noble gas.", "properties": {"valence offset": {"bar": "missed, with a mean error in a change of 0.92 eV, against a bar of 0.35 and 1.76 for predicting no change", "least_change_taken_as_resolved": "0.95 eV"}, "conduction offset": {"bar": "missed, with a mean error in a change of 0.70 eV, against a bar of 0.35 and 1.42 for predicting no change", "least_change_taken_as_resolved": "0.95 eV"}}}, "warnings": ["Nothing tests how far the two crystals would react in time, or whether this interface could be grown. Other faces, endings or oxygen contents can give very different values."], "caution": "Some of these results are doubtful; see the notes after them.", "substrate": {"formula": "BaSb2O6", "space_group": "P-31m", "lattice_lengths_A": [5.313, 5.313, 5.758], "face": "(10-12)", "cells_in_the_ending": 1, "outer_planes_before_relaxing": "SbO, O at 0.4 Å, BaO₂ at 1.0 Å, SbO at 1.6 Å", "on_the_relaxed_bare_face": "each element's outermost atom lies at a depth of 0.0 Å for O, 0.8 Å for Sb and 1.3 Å for Ba", "hse06_gap_eV": 4.87, "r2scan_rvv10_gap_without_spin_orbit_coupling_eV": 3.77, "spin_orbit_coupling_included": true, "bare_ionisation_energy_eV": 8.6, "bare_electron_affinity_eV": 3.73}, "film": {"formula": "ZnGeN2", "space_group": "Pna2_1", "lattice_lengths_A": [5.439, 6.42, 5.182], "face": "(010)", "cells_in_the_ending": 1, "outer_planes_before_relaxing": "ZnGeN₂, ZnGeN₂ at 1.7 Å", "on_the_relaxed_bare_face": "each element's outermost atom lies at a depth of 0.0 Å for N, 0.3 Å for Zn and 0.4 Å for Ge", "note": "The lattice lengths are the unstrained crystal's, and the bare levels the strained film's.", "hse06_gap_eV": 3.26, "r2scan_rvv10_gap_without_spin_orbit_coupling_eV": 2.27, "spin_orbit_coupling_included": true, "bare_ionisation_energy_eV": 6.94, "bare_electron_affinity_eV": 3.68}, "fit": "2 cells of ZnGeN₂(010) on 1 of BaSb₂O₆(10-12), with [001] along [1-210], in 57.7 Å² and 168 atoms; the film is strained by +2.5% and −0.2% in the plane and −0.5% along its normal", "values": {"valence_offset_eV": 2.3, "conduction_offset_eV": 0.7, "work_of_separation_J_per_m2": 1.59, "shortest_distance_across_A": 1.82, "interface_dipole_eV": 0.65, "alignment": "staggered (type II), with the lower conduction edge in BaSb₂O₆ and the higher valence edge in ZnGeN₂"}, "standard_errors": {"work_of_separation_J_per_m2": 0.03, "valence_offset_eV": 0.06, "conduction_offset_eV": 0.06, "interface_dipole_eV": 0.08, "shortest_distance_across_A": 0.04}, "definitions": {"valence_offset_eV": "The film's valence edge less the substrate's.", "conduction_offset_eV": "The film's conduction edge less the substrate's.", "work_of_separation_J_per_m2": "The energy to part the interface into two relaxed slabs, with the film still strained.", "shortest_distance_across_A": "The shortest distance between an atom of the substrate and one of the film.", "interface_dipole_eV": "How far joining raises the film's levels against the substrate's, from where a common vacuum level puts them.", "standard_errors": "Rough allowances for tied endings, a field in a slab, charge in r²SCAN's bands or a semimetal's gap on the k-mesh. They aren't statistical, and leave out the method's own error."}, "search": ["the learned potential PET-MAD, with D3's dispersion, relaxed 64 placings of 2 pairs of endings, and has a work of separation of 1.62 J/m² for this one", "BaSb₂O₆ ends, before relaxing and in one cell of its face, in SbO, O at 0.4 Å, BaO₂ at 1.0 Å, SbO at 1.6 Å", "ZnGeN₂ ends, before relaxing and in one cell of its face, in ZnGeN₂, ZnGeN₂ at 1.7 Å"], "other_endings": ["in the same DFT with ZnGeN₂ ending in another arrangement of the same planes, which ranks 0.02 J/m² behind: valence offset +2.42 eV, conduction offset +0.82 eV, dipole +0.81 eV and work of separation 1.54 J/m², with a bare ionisation energy of 6.98 eV for ZnGeN₂ and Ge–O nearest across (its joined cell's furthest atom, of O, moved 1.39 Å; less sure, for a rearranged joined cell)", "another pair of endings ties with the first, in this ranking or in the potential's alone, so its values could have come first"], "bonding": "shortest distance across 1.82 Å (Ge–O, the film's atom first); contacts within 1.17 times their covalent radii and 0.7 Å of both atoms' shortest: Ge–O 1.7 per nm² at 1.82 Å, N–Sb 1.7 per nm² at 1.98 Å, Zn–O 3.5 per nm² at 2.03–2.16 Å, N–Ba 1.7 per nm² at 2.83 Å", "structure": {"cell_A": [[5.313, 0.0, 0.0], [0.0, 10.856, 0.0], [0.0, 0.0, 51.84]], "symbols": "O Sb O O Ba O O Sb O O Sb O O Ba O O Sb O O Sb O O Ba O O Sb O O Sb O O Ba O O Sb O O Sb O O Ba O O Sb O O Sb O O Ba O O Sb O O Sb O O Ba O O Sb O O Sb O O Ba O O Sb O N Zn Ge N N Ge Zn N N Zn Ge N N Ge Zn N N Zn Ge N N Ge Zn N N Zn Ge N N Ge Zn N N Zn Ge N N Ge Zn N N Zn Ge N N Ge Zn N N Zn Ge N N Ge Zn N N Zn Ge N N Ge Zn N N Zn Ge N N Ge Zn N N Zn Ge N N Ge Zn N N Zn Ge N N Ge Zn N N Zn Ge N N Ge Zn N", "substrate_atoms": 72, "positions_from_the_learned_potential_A": [[2.03, 0.11, 6.9], [2.52, 9.16, 7.45], [3.59, 7.87, 6.67], [4.27, 1.93, 7.69], [2.63, 5.61, 7.95], [1.2, 8.1, 8.22], [1.65, 2.9, 8.26], [2.66, 1.18, 8.53], [3.31, 10.13, 8.96], [4.7, 4.42, 9.22], [5.3, 2.48, 9.3], [1.02, 0.79, 9.6], [1.66, 5.81, 10.26], [0.09, 9.24, 10.3], [3.66, 1.75, 10.19], [4.28, 6.74, 10.78], [5.31, 5.03, 11.05], [0.61, 3.16, 11.11], [2.04, 8.22, 11.76], [2.66, 6.33, 11.89], [3.68, 4.64, 12.14], [4.29, 9.73, 12.68], [2.66, 2.21, 12.69], [1.02, 5.54, 12.71], [1.64, 10.63, 13.25], [2.66, 8.94, 13.51], [3.27, 7.04, 13.64], [4.7, 1.28, 14.18], [0.0, 10.24, 14.32], [1.02, 8.54, 14.58], [1.64, 2.77, 15.12], [0.0, 6.11, 15.13], [3.68, 9.44, 15.15], [4.29, 3.68, 15.69], [5.31, 1.98, 15.95], [0.61, 0.09, 16.08], [2.04, 5.18, 16.63], [2.66, 3.28, 16.76], [3.68, 1.59, 17.02], [4.29, 6.68, 17.56], [2.66, 10.01, 17.58], [1.02, 2.49, 17.59], [1.64, 7.58, 18.13], [2.66, 5.88, 18.39], [3.27, 3.99, 18.53], [4.7, 9.08, 19.07], [0.0, 7.18, 19.2], [1.02, 5.49, 19.46], [1.64, 10.58, 20.0], [0.0, 3.05, 20.02], [3.68, 6.39, 20.03], [4.3, 0.62, 20.56], [5.31, 9.78, 20.84], [0.62, 7.88, 20.99], [2.1, 2.17, 21.44], [2.65, 0.25, 21.62], [3.67, 9.4, 21.93], [4.23, 3.86, 22.39], [2.76, 6.93, 22.43], [1.01, 10.35, 22.47], [1.62, 4.6, 23.02], [2.65, 2.9, 23.21], [3.26, 0.98, 23.37], [5.01, 6.21, 24.01], [5.28, 4.16, 24.07], [0.98, 2.45, 24.19], [2.37, 6.66, 25.96], [5.22, 0.19, 24.87], [3.67, 3.32, 24.83], [0.3, 8.64, 25.51], [0.42, 6.73, 25.76], [0.43, 4.71, 25.92], [2.34, 6.38, 45.17], [3.23, 4.71, 44.87], [0.67, 6.14, 44.78], [5.15, 4.55, 44.94], [5.15, 7.26, 43.59], [0.46, 9.01, 43.48], [3.11, 7.22, 43.54], [2.34, 9.08, 43.38], [4.99, 4.35, 41.96], [0.46, 6.24, 41.83], [3.11, 4.42, 41.86], [2.52, 6.2, 41.79], [2.52, 8.9, 40.37], [3.1, 7.13, 40.27], [0.45, 8.97, 40.27], [4.98, 7.08, 40.18], [2.33, 6.36, 38.77], [3.1, 4.46, 38.68], [0.44, 6.31, 38.68], [5.17, 4.54, 38.58], [5.17, 7.25, 37.18], [0.44, 9.02, 37.08], [3.1, 7.18, 37.08], [2.33, 9.07, 36.99], [4.98, 4.37, 35.58], [0.45, 6.26, 35.48], [3.1, 4.42, 35.49], [2.51, 6.19, 35.39], [2.52, 8.9, 33.98], [3.1, 7.13, 33.89], [0.45, 8.97, 33.89], [4.98, 7.08, 33.79], [2.33, 6.36, 32.38], [3.11, 4.47, 32.3], [0.44, 6.3, 32.29], [5.17, 4.53, 32.2], [5.17, 7.25, 30.8], [0.46, 9.02, 30.7], [3.09, 7.18, 30.7], [2.34, 9.08, 30.63], [4.98, 4.33, 29.19], [0.44, 6.19, 29.14], [3.1, 4.44, 29.11], [2.48, 6.2, 29.0], [2.5, 8.94, 27.65], [3.06, 7.22, 27.55], [0.52, 8.93, 27.59], [4.9, 7.02, 27.54], [2.34, 0.95, 45.17], [3.23, 10.14, 44.87], [0.67, 0.71, 44.78], [5.15, 9.97, 44.94], [5.15, 1.84, 43.59], [0.46, 3.58, 43.48], [3.11, 1.79, 43.54], [2.34, 3.66, 43.38], [4.99, 9.78, 41.96], [0.46, 0.82, 41.83], [3.11, 9.85, 41.86], [2.52, 0.77, 41.79], [2.52, 3.47, 40.37], [3.1, 1.7, 40.27], [0.45, 3.55, 40.27], [4.98, 1.65, 40.18], [2.33, 0.93, 38.77], [3.1, 9.89, 38.68], [0.44, 0.88, 38.68], [5.17, 9.97, 38.58], [5.17, 1.82, 37.18], [0.44, 3.59, 37.08], [3.1, 1.75, 37.08], [2.33, 3.64, 36.99], [4.98, 9.79, 35.58], [0.45, 0.83, 35.48], [3.1, 9.84, 35.49], [2.51, 0.76, 35.39], [2.52, 3.47, 33.98], [3.1, 1.7, 33.89], [0.45, 3.55, 33.89], [4.98, 1.65, 33.79], [2.33, 0.93, 32.38], [3.11, 9.89, 32.3], [0.44, 0.87, 32.29], [5.18, 9.96, 32.2], [5.18, 1.81, 30.78], [0.45, 3.58, 30.69], [3.11, 1.78, 30.74], [2.33, 3.67, 30.64], [5.0, 9.8, 29.19], [0.48, 0.83, 29.04], [3.11, 9.84, 29.1], [2.52, 0.74, 29.01], [2.49, 3.43, 27.71], [3.34, 1.89, 27.82], [0.53, 3.43, 27.47], [5.02, 1.6, 27.36]], "relaxed_positions_A": [[2.03, 0.11, 6.9], [2.52, 9.16, 7.45], [3.59, 7.87, 6.67], [4.27, 1.93, 7.69], [2.63, 5.61, 7.95], [1.2, 8.1, 8.22], [1.65, 2.9, 8.26], [2.66, 1.18, 8.53], [3.31, 10.13, 8.96], [4.7, 4.42, 9.22], [5.3, 2.48, 9.3], [1.02, 0.79, 9.6], [1.66, 5.81, 10.26], [0.09, 9.24, 10.3], [3.66, 1.75, 10.19], [4.28, 6.74, 10.78], [5.31, 5.03, 11.05], [0.61, 3.16, 11.11], [2.04, 8.22, 11.76], [2.66, 6.33, 11.89], [3.68, 4.64, 12.14], [4.29, 9.73, 12.68], [2.66, 2.21, 12.69], [1.02, 5.54, 12.71], [1.64, 10.63, 13.25], [2.66, 8.94, 13.51], [3.27, 7.04, 13.64], [4.7, 1.28, 14.18], [0.0, 10.24, 14.32], [1.02, 8.54, 14.58], [1.64, 2.77, 15.12], [0.0, 6.11, 15.13], [3.68, 9.44, 15.15], [4.29, 3.68, 15.69], [5.31, 1.98, 15.95], [0.61, 0.09, 16.08], [2.04, 5.18, 16.63], [2.66, 3.28, 16.76], [3.68, 1.59, 17.02], [4.29, 6.68, 17.56], [2.66, 10.01, 17.58], [1.02, 2.49, 17.59], [1.64, 7.58, 18.13], [2.66, 5.88, 18.39], [3.27, 3.99, 18.53], [4.7, 9.08, 19.07], [0.0, 7.18, 19.2], [1.02, 5.49, 19.46], [1.64, 10.58, 20.0], [0.0, 3.05, 20.02], [3.68, 6.39, 20.03], [4.3, 0.61, 20.55], [5.32, 9.78, 20.84], [0.63, 7.88, 20.97], [2.11, 2.16, 21.42], [2.66, 0.24, 21.62], [3.67, 9.39, 21.91], [4.24, 3.83, 22.36], [2.75, 6.93, 22.48], [1.02, 10.33, 22.46], [1.62, 4.58, 22.97], [2.65, 2.9, 23.19], [3.26, 0.98, 23.36], [5.01, 6.18, 23.96], [5.29, 4.15, 24.04], [0.98, 2.44, 24.15], [2.36, 6.66, 25.9], [5.23, 0.19, 24.87], [3.67, 3.32, 24.79], [0.3, 8.62, 25.43], [0.41, 6.72, 25.72], [0.44, 4.7, 25.87], [2.32, 6.37, 45.14], [3.21, 4.7, 44.83], [0.65, 6.13, 44.75], [5.13, 4.54, 44.9], [5.13, 7.26, 43.55], [0.44, 9.0, 43.44], [3.09, 7.22, 43.5], [2.31, 9.08, 43.34], [4.97, 4.35, 41.92], [0.44, 6.24, 41.79], [3.08, 4.42, 41.82], [2.5, 6.19, 41.75], [2.49, 8.89, 40.33], [3.08, 7.12, 40.24], [0.42, 8.97, 40.24], [4.96, 7.08, 40.14], [2.31, 6.35, 38.73], [3.08, 4.46, 38.64], [0.42, 6.3, 38.64], [5.15, 4.53, 38.55], [5.15, 7.25, 37.14], [0.42, 9.02, 37.04], [3.08, 7.17, 37.04], [2.3, 9.06, 36.95], [4.96, 4.36, 35.54], [0.42, 6.25, 35.45], [3.08, 4.41, 35.45], [2.49, 6.18, 35.35], [2.49, 8.89, 33.95], [3.08, 7.12, 33.85], [0.42, 8.97, 33.85], [4.96, 7.08, 33.76], [2.31, 6.35, 32.35], [3.09, 4.46, 32.26], [0.42, 6.29, 32.26], [5.15, 4.53, 32.16], [5.15, 7.24, 30.76], [0.44, 9.01, 30.67], [3.08, 7.17, 30.66], [2.32, 9.07, 30.59], [4.96, 4.33, 29.15], [0.42, 6.18, 29.11], [3.08, 4.43, 29.06], [2.46, 6.18, 28.94], [2.48, 8.93, 27.61], [3.05, 7.21, 27.5], [0.49, 8.9, 27.57], [4.89, 7.01, 27.49], [2.32, 0.94, 45.14], [3.21, 10.13, 44.83], [0.65, 0.71, 44.75], [5.13, 9.97, 44.9], [5.13, 1.83, 43.55], [0.44, 3.58, 43.44], [3.09, 1.79, 43.5], [2.31, 3.65, 43.34], [4.97, 9.78, 41.92], [0.44, 0.81, 41.79], [3.08, 9.84, 41.82], [2.5, 0.76, 41.75], [2.49, 3.47, 40.33], [3.08, 1.7, 40.24], [0.42, 3.54, 40.24], [4.96, 1.65, 40.14], [2.31, 0.92, 38.73], [3.08, 9.89, 38.64], [0.42, 0.87, 38.64], [5.15, 9.96, 38.55], [5.15, 1.82, 37.14], [0.42, 3.59, 37.04], [3.08, 1.74, 37.04], [2.3, 3.64, 36.95], [4.96, 9.79, 35.54], [0.42, 0.83, 35.45], [3.08, 9.84, 35.45], [2.49, 0.75, 35.35], [2.49, 3.47, 33.95], [3.08, 1.7, 33.85], [0.42, 3.54, 33.85], [4.96, 1.65, 33.76], [2.31, 0.92, 32.35], [3.09, 9.88, 32.26], [0.42, 0.87, 32.25], [5.15, 9.96, 32.16], [5.16, 1.8, 30.74], [0.43, 3.58, 30.66], [3.09, 1.77, 30.7], [2.31, 3.66, 30.59], [4.98, 9.78, 29.15], [0.46, 0.82, 29.0], [3.09, 9.83, 29.07], [2.5, 0.73, 28.97], [2.47, 3.42, 27.66], [3.32, 1.87, 27.78], [0.51, 3.42, 27.45], [5.0, 1.59, 27.32]], "largest_force_eV_per_A": 0.035}, "notes_on_the_results": {"warnings": ["The joined cell has rearranged, moving an atom of O in BaSb₂O₆ by 1.5 Å, and another search could end elsewhere."]}, "run_times": ["structure search with the learned potential PET-MAD and D3 (168 atoms): 505 s on 16 vCPUs (AMD EPYC).", "r²SCAN+rVV10 potentials and edges of a bulk crystal in our DFT code, 2 runs (9 to 16 atoms): 5 to 10 s each on 16 vCPUs (AMD EPYC).", "HSE06 band edges of a bulk crystal in our DFT code, 2 runs (9 to 16 atoms): 8 to 16 s each on 16 vCPUs (AMD EPYC).", "r²SCAN+rVV10 relaxation of a slab in our DFT code, 5 runs (72 to 168 atoms): 54 to 760 s each on 16 vCPUs (AMD EPYC, Intel Xeon).", "r²SCAN+rVV10 single point of a slab in our DFT code, 5 runs (72 to 168 atoms): 39 to 262 s each on 16 vCPUs (AMD EPYC, Intel Xeon)."]}